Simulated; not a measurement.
{"title": "In dissolved in Ta₅N₆", "series": ["Guests in Ta₅N₆, between the sites", "Guests in Ta₅N₆, on the N site", "Guests in Ta₅N₆, on the Ta site", "In in conducting nitrides, between the sites", "In in conducting nitrides, on a metal's site", "In in conducting nitrides, on a non-metal's site"], "method": "Plane-wave PAW DFT in our DFT code, in a neutral periodic cell of the ideal crystal, of fixed size, at 0 K, with no zero-point energy or spin–orbit coupling. The learned potential PET-MAD-S 1.6 proposed starting structures, and gives none of the values. r²SCAN relaxed them with quicker settings: a 2×2×1 k-mesh, a smearing of 0.2 eV, coarser grids, larger cores for a host's late metals, and plane waves that fade out around 390 eV. r²SCAN's energies are single points at those structures, on a 7×7×3 mesh (interpolated from a coarser one) with that cutoff at 510 eV and a search for lower electronic and magnetic states, and are extrapolated from a smearing of 0.1 eV to none. PBEsol, RPBE and optB86b-vdW gave single points on the coarse mesh, with spin only where r²SCAN has moments and with those structures stretched to each one's own lattice, and take r²SCAN's correction for the mesh. Tantalum has 13 valence electrons.", "definitions": "A solution energy is that of putting one guest atom in the crystal, and is positive where that costs energy. The guest comes from body-centred tetragonal In. A removed host atom joins its own pure element (body-centred cubic Ta; N₂ gas), so energies for different sites aren't for one equilibrium. A relaxation volume is by how much the defect would swell the crystal at a fixed shape (which the bulk modulus also assumes), from the cell's pressure. The strain energy is roughly what that swelling would take off the solution energy, and hasn't been taken off.", "known_errors": "These solution energies haven't been checked against measurements. In tests, a final mesh 1.6 times as dense moved 9 solution energies by 0.03 eV on average (0.9% of their size, and 0.06 eV at most). Cells of twice the size moved 15 solution energies by 0.05 eV on average (1.4% of their size, and 0.19 eV at most). VASP in our DFT code's place moved 9 solution energies by 0.01 eV on average (0.3% of their size, and 0.03 eV at most).", "host": {"name": "Ta₅N₆", "structure": "Nb₅N₆ type, with ordered metal vacancies", "space_group": "P6_3/mcm (193)", "r²SCAN lattice constants, Å": [5.186, 5.186, 10.42], "r²SCAN bulk modulus, GPa": 306, "supercell": "176 sites, at least 10.37 Å from their images", "formation energy, eV per atom": {"r²SCAN": -1.3, "PBEsol": -1.31, "RPBE": -0.93, "optB86b-vdW": -1.3}, "r²SCAN mean Bader charges, e": {"Ta": 2.05, "N": -1.71}}, "sites": {"on the Ta site": {"solution energy, eV": {"against pure Ta": {"r²SCAN": 3.18, "PBEsol": 3.64, "RPBE": 3.45, "optB86b-vdW": 3.6}}, "agreement": "r²SCAN, PBEsol, RPBE and optB86b-vdW put it from 3.18 to 3.64 eV, a spread of 14% of r²SCAN's value.", "in r²SCAN": {"guest's nearest atoms' distances, Å": {"N": [2.19, 2.19, 2.19, 2.19, 2.19, 2.19]}, "guest's Bader charge, e": 1.8, "guest's Bader volume, Å³": 10.4, "guest's moment, μB": 0.0, "relaxation volume, Å³": 4.1, "those distances in the perfect crystal, Å": {"N": [2.13, 2.13, 2.13, 2.13, 2.13, 2.13]}, "guest's distance from the site, Å": 0.0, "largest move of a host atom, Å": 0.08, "strain energy of the fixed cell, eV": 0.01, "atoms around the guest (x y z from it, Å)": "N -1.75 0.08 -1.32; N -0.94 1.47 1.32; N 0.94 1.47 -1.32; N -0.80 -1.55 1.32; N 0.80 -1.55 -1.32; N 1.75 0.08 1.32; Ta 0.00 -2.99 0.00; Ta 2.59 1.49 0.00; Ta -2.59 1.50 0.00; Ta -0.84 1.55 -2.63; Ta -0.92 -1.50 -2.63; Ta -1.76 -0.05 2.63; Ta 0.84 1.55 2.63; Ta 1.76 -0.05 -2.63; Ta 0.92 -1.50 2.63", "each Wyckoff site's energy over the lowest, with the quicker settings, eV": [["4d", 0.0], ["6g", 1.94]]}}, "on the N site": {"solution energy, eV": {"against pure N": {"r²SCAN": 5.77, "PBEsol": 6.01, "RPBE": 5.58, "optB86b-vdW": 5.98}}, "agreement": "r²SCAN, PBEsol, RPBE and optB86b-vdW put it from 5.58 to 6.01 eV, a spread of 7% of r²SCAN's value.", "in r²SCAN": {"guest's nearest atoms' distances, Å": {"N": [2.24, 2.24, 2.31, 2.32, 2.45], "Ta": [2.76, 2.76]}, "guest's Bader charge, e": 1.05, "guest's Bader volume, Å³": 12.7, "guest's moment, μB": 0.0, "relaxation volume, Å³": 9.6, "those distances in the perfect crystal, Å": {"Ta": [2.13, 2.13, 2.18, 2.18, 2.19], "N": [2.68]}, "guest's distance from the site, Å": 1.84, "largest move of a host atom, Å": 0.2, "strain energy of the fixed cell, eV": 0.05, "atoms around the guest (x y z from it, Å)": "N -1.19 1.59 1.01; N -1.20 -1.60 1.01; N 0.67 1.57 -1.56; N 0.67 -1.58 -1.56; N -1.96 0.00 -1.47; Ta 2.38 -1.40 -0.13; Ta 2.38 1.40 -0.13; Ta 0.57 1.52 2.44; Ta 0.58 -1.52 2.44; Ta -1.97 0.00 2.41; Ta -0.22 3.20 -0.25; Ta -0.22 -3.20 -0.26; Ta 1.49 0.00 -2.93; Ta -2.92 -1.57 -0.27; Ta -2.92 1.57 -0.27; Ta -1.05 1.46 -2.90; Ta -1.05 -1.47 -2.90; N 1.42 2.97 1.05; N 1.42 -2.97 1.04"}}, "added, as an interstitial": {"solution energy, eV": {"r²SCAN": 4.64, "PBEsol": 4.77, "RPBE": 5.19, "optB86b-vdW": 4.76}, "agreement": "r²SCAN, PBEsol, RPBE and optB86b-vdW put it from 4.64 to 5.19 eV, a spread of 12% of r²SCAN's value.", "in r²SCAN": {"form": "The guest is on a site of Ta, 0.11 Å from its centre. An atom of Ta (3.3 Å from the guest) lies off the sites, 2.14 Å from an atom of N.", "guest's nearest atoms' distances, Å": {"N": [2.14, 2.15, 2.21, 2.22, 2.24, 2.26]}, "guest's Bader charge, e": 1.79, "guest's Bader volume, Å³": 10.6, "guest's moment, μB": 0.0, "relaxation volume, Å³": 12.8, "atoms around the guest (x y z from it, Å)": "N -0.79 1.44 -1.37; N 0.77 1.49 1.35; N 1.74 -0.23 -1.35; N -1.77 -0.19 1.33; N 0.85 -1.62 1.28; N -0.91 -1.64 -1.27; Ta 0.04 2.99 -0.01; Ta -2.73 -1.53 0.02; Ta 0.91 1.36 -2.68; Ta 2.75 -1.52 0.00; Ta 1.71 -0.04 2.66; Ta -0.95 1.41 2.66; Ta -1.74 -0.10 -2.64; Ta -0.89 -1.61 2.69; Ta 0.05 -3.26 -0.01; Ta 0.85 -1.66 -2.69", "strain energy of the fixed cell, eV": 0.08}}}, "notes_on_the_results": {"doubts": ["In r²SCAN this ideal crystal would gain by forming vacancies at any chemical potentials, so a real one probably differs from it, and nothing is given for an equilibrium."]}, "run_times": ["r²SCAN relaxation of the perfect supercell, in our DFT code (176 atoms): 78 s on 16 vCPUs (AMD EPYC).", "r²SCAN single points at the full cutoff, on the fine mesh with a search for lower electronic states, and on the coarse mesh, in our DFT code (176 atoms): 936 s on 32 vCPUs (Intel Xeon).", "single points in PBEsol, RPBE, optB86b-vdW, in our DFT code (176 atoms): 136 s on 8 vCPUs (AMD EPYC).", "relaxations of a reference crystal or molecule in each functional, in our DFT code, 8 runs (1 to 22 atoms): 5 to 45 s each on 8 vCPUs (AMD EPYC).", "a search for single sites' forms with the learned potential PET-MAD-S 1.6, which only proposes structures, 2 runs (176 atoms): 224 to 233 s each on 4 vCPUs (AMD EPYC).", "r²SCAN relaxations of one site, in our DFT code, 2 runs (176 atoms): 233 to 444 s each on 8 vCPUs (AMD EPYC 9755).", "r²SCAN single points at the full cutoff, on the fine mesh with a search for lower electronic states, and on the coarse mesh, in our DFT code, 7 runs (176 to 177 atoms): 38 to 60 s each on one H100.", "single points in PBEsol, RPBE, optB86b-vdW, in our DFT code, 3 runs (176 to 177 atoms): 17 to 30 s each on one H100.", "a search for forms and paths with the learned potential PET-MAD-S 1.6, which only proposes structures (177 atoms): 9,366 s on 8 vCPUs (AMD EPYC).", "a stretch of the search for the lowest path, which is many r²SCAN relaxations and elastic bands, in our DFT code, 2 runs (177 atoms): 529 to 988 s each on one H100.", "a search for forms and paths with the learned potential PET-OMat-S 1.0, which only proposes structures (177 atoms): 10,541 s on 8 vCPUs (AMD EPYC)."]}